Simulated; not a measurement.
{"formula": "Hf2TiRh5", "space_group": "Pbam", "property": "Bader charges", "method": {"name": "r²SCAN, with Bader's analysis of the density", "program": "our DFT code", "known_error": "In our tests on over 100 crystals, our DFT code's and VASP's mean charges of an element differed by 0.01 e in the median, and by about 0.3 e at most, in perchlorates, where our DFT code's match a calculation with all the electrons."}, "notes": ["Sites are numbered by element in the order of the structure's list, and are given only where an element's atoms differ by 0.05 e or more.", "A Bader charge is not an oxidation state: in a salt it's usually smaller, and in an alloy it also counts how the atoms share the space.", "Our own script averages the atoms' charges, and gives any maximum of the density on a bond between two like atoms of a non-metal or metalloid to those atoms.", "Electrons between the atoms, as in an electride, count as an atom's unless the density has a maximum there.", "The values leave out spin–orbit coupling."], "values": {"mean_charges_e": {"Hf": 1.72, "Ti": 1.53, "Rh": -1.0}, "charges_of_unlike_sites_e": {"Rh1": -0.99, "Rh2": -1.09, "Rh3": -0.9}, "mean_basin_volumes_Å3": {"Hf": 12.1, "Ti": 9.1, "Rh": 18.1}}, "structure": {"cell": {"a": 5.524, "b": 10.741, "c": 4.173}, "sites": [["Hf", "4g", 0.1617, 0.3561, 0], ["Ti", "2b", 0, 0, 0.5], ["Rh", "2d", 0, 0.5, 0.5], ["Rh", "4g", 0.1788, 0.1038, 0], ["Rh", "4h", 0.0924, 0.7613, 0.5]], "relaxed_in": "r²SCAN", "starting_structure": "a guess, made by putting other elements into another crystal's structure, and relaxing or resizing it with learned potentials"}, "ground_state": {"method": "r²SCAN", "program": "our DFT code", "energy_above_hull_meV_per_atom": 0, "magnetic_order": "none"}, "run_times": {"this_property": ["Our DFT code, r²SCAN single point with Bader charges (16 atoms, 378 k-points): 42 s on 16 vCPUs (Intel Xeon)."]}}